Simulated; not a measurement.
{"reaction": "NbCp(CO)3 + NH3 → NbH(NH2)Cp(CO)3", "what": "Oxidative addition in the gas: the metal inserts into the N–H bond of NH3.", "abbreviations": {"Cp": "cyclopentadienyl, C5H5"}, "about": "One reaction of two uncharged molecules in the gas. The first is a precursor for atomic layer or chemical vapour deposition, a fragment of one or the product of its earlier exchanges, and the other a co-reactant, etchant, by-product or radical that it may meet. Such reactions run where doses overlap, and are only analogues of those on a surface. The reaction was listed by rule, so the same pair may react faster in another way, and its molecules may never have been made. Each is taken as a monomer, though some, such as BH3 and many of Al's, dimerise. Formulas show which atoms are joined, and no multiple bonds.", "method": {"program": "PySCF 2.15.1, in Gaussian basis sets with density fitting. Elements beyond Kr have scalar-relativistic core potentials, and lighter ones no relativity.", "search": "The learned potential OrbMol-v2 searched each molecule's shapes, conformers and spins. It sought the path from random guesses with the bonds half made, and by drawing the free molecules together, and followed each saddle down on both sides. Isomers of one complex are taken to interconvert freely.", "structures": "The lowest few forms of each molecule and the lowest path's saddles were relaxed in ωB97X-D3(BJ), in def2-TZVP with def2-SVP on C and H. So were that path's intermediates, and the reactants' complex and the deepest one where the potential binds them by over 34 kJ/mol, in one whole spin. That functional also gave the harmonic vibrations (by finite differences), the dipoles, the Mayer bond orders and the Hirshfeld charges, whose free atoms are spherical, spin-restricted Hartree–Fock ones.", "energies": "Single points on those structures in def2-TZVPD, with no counterpoise correction. ωB97M-V is the main method, and each molecule has the spin that is lowest in it. Open shells are unrestricted, and so is a singlet saddle, pair's complex or molecule with a partly filled d shell, where ωB97X-D3(BJ) finds that lower. Those states were tested for stability only in that functional, from which the others start. The d⁰ molecules of Cr, Ru and Os were tested too, unless a doubt says otherwise, but are taken as open shells only where all four functionals prefer that by 8 kJ/mol or more, since exact exchange favours it. Other singlet molecules are restricted and untested. r²SCAN has no exact exchange, and usually puts barriers too low. Spin–orbit coupling is left out, but for the levels of free O, OH and halogen atoms, which are from separate first-order PBE0 runs in our DFT code.", "thermal_terms": "Ideal gases at 1 bar, of rigid rotors with unscaled harmonic vibrations, each in one conformer. The entropy of modes under about 100 cm⁻¹ is damped by Grimme's formula. All the methods share these terms.", "rates": "Transition-state theory from the free reactants over each saddle, with Eckart's tunnelling. That is in series with their meeting, as hard spheres 5 Å across, and with the products' parting, by detailed balance with such a meeting (or for a single product, with its falling apart at kT/h). They're forward rates, in the limit of high pressure, with any complex in a steady state. An error of 10 kJ/mol changes one eightfold at 300 °C. The shared entropies' error can be tenfold too, and isn't in the spread."}, "known_errors": ["Against measurements on small molecules, ωB97M-V missed three of our five marks. Its reaction enthalpies are off by 7 kJ/mol on average (8%) in 27 cases with no transition metal, which passed, and by 20 (24%) in 14 with one, which missed. Its 16 rates of abstraction are off threefold on average, which passed. Its 12 other rates are off twentyfold, and their changes between like cases by 106%, which missed. The worst are its only two of transition metals: Ti(NMe2)4 with NH3 is ten million times too slow, for no known reason, and Fe(CO)4 with H2, which changes spin, 20,000 times too fast. Its 20 activation energies are off by 7 kJ/mol (42%), which missed. In that order CCSD(T), which lacks that Ti case, is off by 6%, 16%, elevenfold, eightfold and 21%. Four more cases have no calculated rate. Nearly all the rates are of silanes and germanes, and none is of Mo, W, Ru, Rh or Ir, nor of an exchange between centres, a silylation, an addition to an oxo or a transfer of O.", "In 47 random cases with a rate, most of them small, a separate search from other random starts gave one over ten times higher in 1 (2%), by 300,000 times, and over ten times lower in 2.", "DFT refines only the potential's lowest saddle for a stage, unless that fails. "], "molecules": {"NbCp(CO)3": {"spin": "singlet", "other_spins_over_it_kJ_mol": {"triplet": {"ωB97M-V": 7.8, "PW6B95-D3(BJ)": 19.2, "PBE0-D3(BJ)": 12.1, "r²SCAN-D4": 11.9}}, "charges_e": ["Nb +0.40"], "dipole_D": 3.95, "symmetry_number": 1}, "NH3": {"spin": "singlet", "reacting_bonds": ["N–H 1.01 Å, order 1.00"], "charges_e": ["N -0.33"], "dipole_D": 1.7, "symmetry_number": 3}, "NbH(NH2)Cp(CO)3": {"search": "This form is from a further search, which made its ligands change places. It's 3 kJ/mol under the first search's in ωB97M-V, from which the path was sought.", "spin": "singlet", "reacting_bonds": ["Nb–N 2.09 Å, order 0.90", "Nb–H 1.79 Å, order 0.89"], "charges_e": ["Nb +0.40"], "dipole_D": 2.44, "symmetry_number": 1}}, "the_parted_bond_in_the_product": "N–H 2.39 Å, order 0.00", "reaction_enthalpy_at_298_K_kJ_mol": {"ωB97M-V": -46.6, "PW6B95-D3(BJ)": -27.8, "PBE0-D3(BJ)": -19.8, "r²SCAN-D4": -23.6, "range": "26.8 kJ/mol, 91% of their mean size", "signs": "agree"}, "of_which_zero_point_kJ_mol": -3.0, "reaction_entropy_at_298_K_J_mol_K": -150.8, "ωB97M-V_reaction_free_energy_at_1_bar_kJ_mol": {"100 °C": 9.6, "200 °C": 24.2, "300 °C": 38.5, "400 °C": 52.4}, "paths": [{"whole_spin": "singlet", "tries": 336, "path": "The lowest found. A lower one may exist.", "stages": [{"saddle_between": "the reactants' complex and the product, by descents on the potential, whose saddle is like this one", "imaginary_mode_cm-1": "1231i", "enthalpy_over_the_free_reactants_at_298_K_kJ_mol": {"ωB97M-V": 30.5, "PW6B95-D3(BJ)": 29.8, "PBE0-D3(BJ)": 24.9, "r²SCAN-D4": 15.5, "range": "15.0 kJ/mol, 60% of their mean size", "signs": "agree"}, "of_which_zero_point_kJ_mol": -5.7, "entropy_at_298_K_J_mol_K": -157.6, "parting": ["N–H 1.62 Å, order 0.27"], "forming": ["Nb–N 2.21 Å, order 0.72", "Nb–H 1.81 Å, order 0.53"], "charge_on_the_first_reactants_atoms_e": 0.16, "structure_Å": "Nb 0.00 0.00 0.00; C -0.62 2.32 -0.17; H 0.12 3.12 -0.16; C -1.15 1.71 -1.33; H -0.82 1.89 -2.35; C -2.10 0.73 -0.93; H -2.69 0.10 -1.60; C -2.18 0.76 0.50; H -2.86 0.16 1.11; C -1.27 1.74 0.97; H -1.12 2.04 2.00; C -0.04 -0.86 1.90; O -0.07 -1.34 2.95; C 1.88 0.57 0.76; O 2.89 0.89 1.19; C -0.50 -1.99 -0.46; O -0.78 -3.07 -0.69; N 1.23 -0.28 -1.81; H 2.19 0.05 -1.89; H 1.39 -1.09 -0.42; H 1.14 -1.08 -2.43"}], "lowest_complexes_found": [{"what": "the reactants' complex", "enthalpy_over_the_free_reactants_at_298_K_kJ_mol": {"ωB97M-V": -112.9, "PW6B95-D3(BJ)": -114.7, "PBE0-D3(BJ)": -119.8, "r²SCAN-D4": -123.2, "range": "10.3 kJ/mol, 9% of their mean size", "signs": "agree"}, "entropy_at_298_K_J_mol_K": -146.8, "parting": ["N–H 1.01 Å, order 0.96"], "forming": ["Nb–N 2.37 Å, order 0.42", "Nb–H 2.86 Å, order 0.00"], "charge_on_the_first_reactants_atoms_e": -0.23}]}], "rates": {"°C": [100, 200, 300, 400], "log10_rate_constant_cm3_per_molecule_and_s": {"ωB97M-V": [-18.4, -17.5, -16.8, -16.3], "PW6B95-D3(BJ)": [-18.4, -17.4, -16.8, -16.2], "PBE0-D3(BJ)": [-17.7, -16.9, -16.3, -15.9], "r²SCAN-D4": [-16.4, -15.9, -15.5, -15.1], "range": [2.0, 1.6, 1.3, 1.2]}, "ωB97M-V_log10_chance_per_collision": [-9.2, -8.3, -7.7, -7.2], "ωB97M-V_limited_at_300_°C_by": "a saddle", "ωB97M-V_tunnelling_factor_at_the_highest_saddle": [2.9, 1.9, 1.5, 1.4]}, "doubts": ["A single product has to lose its energy in collisions, so at a reactor's low pressure the rate can be far lower, or the product may fall apart in another way."], "run_times": ["search over shapes, conformers and spins, with the learned potential OrbMol-v2, 3 runs (4 to 21 atoms): 12 to 356 s each on 4 vCPUs (AMD EPYC).", "ωB97X-D3(BJ) relaxations and vibrations, and single points in four functionals, in PySCF, 3 runs (17 to 21 atoms): 2,327 to 7,930 s each on 16 vCPUs (AMD EPYC).", "ωB97X-D3(BJ) relaxations and vibrations, and single points in four functionals, in PySCF (4 atoms): 16 s on 4 vCPUs (AMD EPYC).", "search for a reaction's path, with the learned potential OrbMol-v2, 3 runs (21 atoms): 1,104 to 1,618 s each on 16 vCPUs (AMD EPYC).", "ωB97X-D3(BJ) saddle search and vibrations, and single points in four functionals, in PySCF (21 atoms): 2,164 s on 16 vCPUs (AMD EPYC).", "ωB97X-D3(BJ) relaxation of a complex, its vibrations, and single points in four functionals, in PySCF (21 atoms): 2,235 s on 16 vCPUs (AMD EPYC).", "search for forms with the ligands in other places, with the learned potential OrbMol-v2 (21 atoms): 42 s on 4 vCPUs (Intel Xeon)."]}